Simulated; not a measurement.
{"material": "I4/mmm ZrAl₃(001) on P-4m2 AlGaAs₂(001) [zincblende (100)]", "family": "metals on semiconductors and insulators", "design": {"substrate": "AlGaAs2", "film": "ZrAl3", "fit": 1}, "method": "One abrupt interface between two stoichiometric slabs in vacuum, at 0 K, with the film strained to the substrate. Indices are on the axes of each space group's standard setting. Each crystal was relaxed beforehand in r²SCAN+rVV10 in VASP. The learned potential PET-MAD ranked its faces and endings, and with D3 chose the arrangement, and but for magnetic metals and some other magnets set the film's thinning and inner displacements and each slab's far face, which DFT holds as they are. r²SCAN+rVV10 in our DFT code (PAW, 480 eV, dipole correction) relaxed up to 6 Å on each side of the interface, and the same atoms of each slab alone, for up to three pairs of endings. The values are those of the pair with the highest work of separation less the cost of its two cuts, which is the potential's less what the bare slabs gain in DFT. Band edges are those of the unstrained bulk crystals in HSE06, plus any spin–orbit shift from r²SCAN in VASP, lined up by the atoms' potentials in each slab's middle, and followed to the interface along any field there.", "check_against_measurements": {"summary": "The barriers were compared with published measurements on 249 pairs, whatever face was measured and with a pair's two barriers related by its measured gap, and were 0.45 eV off for electrons and 0.53 for holes (root mean square), with the largest misses on wide gaps. Their differences between two substrates under one metal beat predicting none, though for electrons only narrowly without the gaps of over 5 eV, but those between two metals on one substrate didn't: they were 0.44 eV off against 0.38, though 70% of those measured at 0.2 eV or more had the right sign. The works were compared with those of 62 pairs, mostly from liquid drops on ceramics or glass and then raised by 28% (the median by which the solid metals' calculated surface energies exceed their liquids' measured surface tensions), and were 0.76 J/m² too high on average, most of all on nitrides, SiC and diamond, and their differences were worse than predicting none (1.04 against 0.54 J/m²). The dipole is unchecked. Where two metals' barriers were calculated to differ by 0.65 eV or more, the measured difference was typically a third of that, so a ranking of metals is the calculation's, and may not hold in real contacts. The 25 electron barriers that were calculated at 0.6 eV or less, with 1.5 eV or more for holes, were 0.5 eV too low on average. About a fifth of the library was added after this comparison: most of its magnets, ordered alloys and semimetals, every crystal of over 24 atoms, and those with Pr, Nd or a noble gas. Eleven electron barriers with those metals, seven of them Cr's, were then 0.77 eV off, or 0.43 without Cr on BN, which was 2.2 eV too low. Three more were stopped unfinished.", "properties": {"electron barrier": {"bar": "missed, with an error in a change of substrate of 0.63 eV, against a bar of 0.40 and 1.31 for predicting no change", "least_change_taken_as_resolved": "0.65 eV"}, "hole barrier": {"bar": "missed, with an error in a change of substrate of 0.80 eV, against a bar of 0.40 and 1.71 for predicting no change", "least_change_taken_as_resolved": "0.8 eV"}}, "failed": {"a barrier's change between two metals on one substrate": "an error of 0.44 eV, against a bar of 0.40 and 0.38 for predicting no change", "work of separation": "an error in a change of 1.04 J/m², against a bar of 0.45 and 0.54 for predicting no change"}}, "warnings": ["Under this face, AlGaAs₂'s ordered cell has planes with unlike shares of Ga and Al, where a random alloy's are alike. So its bare levels and the values belong to this ordering and ending, and needn't be the alloy's.", "AlGaAs₂ is a small ordered cell, which stands for a crystal whose mixed atoms are usually disordered. Its gap and band edges may differ from a random one's by a few tenths of an eV.", "Nothing tests how far the two crystals would react in time, or whether this interface could be grown. Other faces, endings or oxygen contents can give very different values."], "caution": "Some of these results are doubtful; see the notes after them.", "substrate": {"formula": "AlGaAs2", "space_group": "P-4m2", "lattice_lengths_A": [3.996, 3.996, 5.672], "face": "(001)", "cells_in_the_ending": 2, "outer_planes_before_relaxing": "Ga, As₂ at 1.4 Å, Al₂ at 2.8 Å", "on_the_relaxed_bare_face": "each element's outermost atom lies at a depth of 0.0 Å for Ga, 0.1 Å for As and 1.6 Å for Al", "hse06_gap_eV": 1.75, "r2scan_rvv10_gap_without_spin_orbit_coupling_eV": 1.46, "spin_orbit_coupling_included": true, "bare_ionisation_energy_eV": 5.21, "bare_electron_affinity_eV": 3.46}, "film": {"formula": "ZrAl3", "space_group": "I4/mmm", "lattice_lengths_A": [3.994, 3.994, 17.179], "face": "(001)", "cells_in_the_ending": 1, "outer_planes_before_relaxing": "ZrAl, Al₂ at 2.2 Å", "on_the_relaxed_bare_face": "each element's outermost atom lies at a depth of 0.0 Å for Al and 0.2 Å for Zr", "note": "The lattice lengths are the unstrained crystal's, and the bare levels the strained film's.", "bare_work_function_eV": 4.26}, "fit": "2 cells of ZrAl₃(001) on 2 of AlGaAs₂(001), with [110] along [110], in 31.9 Å² and 64 atoms; the film is strained by +0.1% and +0.1% in the plane and +0.1% along its normal", "values": {"electron_barrier_eV": 1.32, "hole_barrier_eV": 0.43, "work_of_separation_J_per_m2": 1.92, "shortest_distance_across_A": 2.81, "interface_dipole_eV": -0.51}, "standard_errors": {}, "definitions": {"electron_barrier_eV": "The substrate's conduction edge less the Fermi level.", "hole_barrier_eV": "The Fermi level less the substrate's valence edge.", "work_of_separation_J_per_m2": "The energy to part the interface into two relaxed slabs, with the film still strained.", "shortest_distance_across_A": "The shortest distance between an atom of the substrate and one of the film.", "interface_dipole_eV": "How far joining raises the film's levels against the substrate's, from where a common vacuum level puts them."}, "search": ["the learned potential PET-MAD, with D3's dispersion, relaxed 32 placings of 2 pairs of endings, and has a work of separation of 1.85 J/m² for this one", "AlGaAs₂(001) is made neutral by a partly filled outer plane, and ends, before relaxing and in 2 cells of its face, in Ga, As₂ at 1.4 Å, Al₂ at 2.8 Å", "ZrAl₃ ends, before relaxing and in one cell of its face, in ZrAl, Al₂ at 2.2 Å", "AlGaAs₂'s indices are on its ordered cell's axes, and its (001) is the (100) face of its parent zincblende"], "other_endings": ["in the same DFT with ZrAl₃ ending in Al₂, ZrAl at 2.2 Å, which ranks 0.41 J/m² behind: electron barrier 1.17 eV, hole barrier 0.58 eV, dipole −0.39 eV and work of separation 1.53 J/m², with a bare work function of 4.24 eV for ZrAl₃ and Al–As nearest across (its joined cell's furthest atom, of Ga, moved 0.57 Å; less sure, for a rearranged bare slab)"], "bonding": "shortest distance across 2.81 Å (Zr–Ga, the film's atom first); contacts within 1.17 times their covalent radii and 0.7 Å of both atoms' shortest: Zr–Ga 6.3 per nm² at 2.81 Å, Al–Ga 6.3 per nm² at 2.81 Å, Zr–As 6.3 per nm² at 2.83 Å", "structure": {"cell_A": [[3.996, 3.996, 0.0], [-3.996, 3.996, 0.0], [0.0, 0.0, 51.2]], "symbols": "Ga As As Al Al As As Ga Ga As As Al Al As As Ga Ga As As Al Al As As Ga Ga As As Al Al As As Ga Al Al Al Zr Al Al Zr Al Al Al Al Zr Al Al Zr Al Al Al Al Zr Al Al Zr Al Al Al Al Zr Al Al Zr Al", "substrate_atoms": 32, "positions_from_the_learned_potential_A": [[4.0, 4.0, 6.78], [0.0, 5.71, 6.83], [-0.0, 2.28, 6.83], [-2.0, 5.99, 8.32], [2.0, 5.99, 8.33], [2.0, 3.99, 9.76], [-2.0, 3.99, 9.76], [0.0, 0.0, 11.18], [0.0, 4.0, 11.18], [0.0, 5.99, 12.6], [0.0, 2.0, 12.6], [2.0, 2.0, 14.01], [-2.0, 2.0, 14.01], [2.0, 4.0, 15.43], [-2.0, 4.0, 15.43], [0.0, 0.0, 16.85], [0.0, 4.0, 16.85], [0.0, 5.99, 18.27], [0.0, 2.0, 18.27], [2.0, 2.0, 19.68], [-2.0, 2.0, 19.68], [2.0, 4.0, 21.1], [-2.0, 4.0, 21.1], [-0.0, 0.0, 22.53], [-0.0, 4.0, 22.51], [0.0, 5.98, 23.94], [-0.0, 2.02, 23.94], [2.0, 2.0, 25.35], [-2.0, 2.0, 25.35], [2.25, 4.0, 26.77], [-2.25, 4.0, 26.77], [-0.0, 4.0, 27.62], [1.99, 6.0, 44.42], [-0.0, 4.0, 44.42], [1.99, 4.0, 42.31], [-0.0, 6.0, 42.22], [-0.01, 4.0, 40.19], [1.99, 6.0, 40.19], [0.0, 6.0, 38.17], [2.0, 4.0, 38.06], [0.0, 4.0, 35.91], [-2.0, 2.0, 35.91], [0.0, 5.99, 33.82], [2.01, 4.0, 33.66], [2.0, 2.0, 31.63], [-0.0, 0.0, 31.63], [1.99, 4.0, 29.56], [-0.0, 6.0, 29.62], [1.99, 2.0, 44.42], [-0.0, 0.0, 44.42], [-2.0, 4.0, 42.31], [-0.0, 2.0, 42.22], [3.99, 4.0, 40.19], [1.99, 2.0, 40.19], [0.0, 2.0, 38.17], [-2.0, 4.0, 38.06], [0.0, 0.0, 35.91], [2.0, 2.0, 35.91], [0.0, 2.0, 33.82], [-2.0, 4.0, 33.66], [-2.0, 2.0, 31.63], [0.0, 4.0, 31.64], [-1.99, 4.0, 29.56], [-0.0, 2.0, 29.62]], "relaxed_positions_A": [[4.0, 4.0, 6.78], [0.0, 5.71, 6.83], [-0.0, 2.28, 6.83], [-2.0, 5.99, 8.32], [2.0, 5.99, 8.33], [2.0, 3.99, 9.76], [-2.0, 3.99, 9.76], [0.0, 0.0, 11.18], [0.0, 4.0, 11.18], [0.0, 5.99, 12.6], [0.0, 2.0, 12.6], [2.0, 2.0, 14.01], [-2.0, 2.0, 14.01], [2.0, 4.0, 15.43], [-2.0, 4.0, 15.43], [0.0, 0.0, 16.85], [0.0, 4.0, 16.85], [0.0, 5.99, 18.27], [0.0, 2.0, 18.27], [2.0, 2.0, 19.68], [-2.0, 2.0, 19.68], [2.0, 4.0, 21.1], [-2.0, 4.0, 21.1], [0.0, 0.0, 22.52], [0.0, 4.0, 22.5], [-0.0, 5.98, 23.93], [-0.0, 2.01, 23.93], [2.0, 2.0, 25.35], [-2.0, 2.0, 25.35], [2.25, 4.0, 26.78], [-2.25, 4.0, 26.78], [0.0, 4.0, 27.61], [1.99, 5.99, 44.45], [-0.0, 4.0, 44.45], [1.99, 4.0, 42.35], [-0.0, 5.99, 42.25], [-0.01, 4.0, 40.22], [1.99, 5.99, 40.22], [-0.0, 5.99, 38.2], [2.0, 4.0, 38.09], [-0.0, 4.0, 35.94], [-2.0, 2.0, 35.94], [0.0, 5.99, 33.83], [2.0, 4.0, 33.69], [2.0, 2.0, 31.64], [0.0, 0.0, 31.64], [1.98, 4.0, 29.59], [0.0, 6.01, 29.57], [1.99, 2.0, 44.45], [-0.0, 0.0, 44.45], [-2.0, 4.0, 42.35], [-0.0, 2.0, 42.25], [3.99, 4.0, 40.22], [1.99, 2.0, 40.22], [-0.0, 2.0, 38.2], [-2.0, 4.0, 38.09], [-0.0, 0.0, 35.94], [2.0, 2.0, 35.94], [0.0, 2.0, 33.83], [-2.0, 4.0, 33.69], [-2.0, 2.0, 31.64], [0.0, 4.0, 31.66], [-1.98, 4.0, 29.59], [0.0, 1.98, 29.57]], "largest_force_eV_per_A": 0.014}, "notes_on_the_results": {"known_limit": "Against measurements of liquid metals on crystals with a gap, this method's works of separation did worse than predicting no change. They are those of ideal, clean faces, and can be many times the measured ones, above all on diamond, SiC and nitrides. ", "warnings": ["AlGaAs₂'s bare levels, and so the dipole, are those of its partly filled plane, and may be far from a real surface's. So may the line-up, where the crystals hardly bond.", "Alone, the slab of AlGaAs₂ has rearranged, moving an atom of Ga by 1.2 Å. Its bare levels are that slab's, and the work is measured against it."]}, "run_times": ["structure search with the learned potential PET-MAD and D3 (64 atoms): 148 s on 16 vCPUs (AMD EPYC).", "r²SCAN+rVV10 potentials and edges of a bulk crystal in our DFT code (4 atoms): 7 s on 16 vCPUs (Intel Xeon).", "HSE06 band edges of a bulk crystal in our DFT code (4 atoms): 9 s on 16 vCPUs (AMD EPYC).", "r²SCAN+rVV10 relaxation of a slab in our DFT code, 5 runs (32 to 64 atoms): 36 to 237 s each on 16 vCPUs (AMD EPYC, Intel Xeon).", "r²SCAN+rVV10 single point of a slab in our DFT code, 5 runs (32 to 64 atoms): 24 to 138 s each on 16 vCPUs (Intel Xeon)."]}